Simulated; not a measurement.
{"reaction": "WOCl4 + Si2Cl6 → WO(SiCl3)Cl3 + SiCl4", "what": "Silylation in the gas: Cl on W changes places with SiCl3 on the Si of Si2Cl6.", "about": "One reaction of two uncharged molecules in the gas. The first is a precursor for atomic layer or chemical vapour deposition, a fragment of one or the product of its earlier exchanges, and the other a co-reactant, etchant, by-product or radical that it may meet. Such reactions run where doses overlap, and are only analogues of those on a surface. The reaction was listed by rule, so the same pair may react faster in another way, and its molecules may never have been made. Each is taken as a monomer, though some, such as BH3 and many of Al's, dimerise. Formulas show which atoms are joined, and no multiple bonds.", "method": {"program": "PySCF 2.15.1, in Gaussian basis sets with density fitting. Elements beyond Kr have scalar-relativistic core potentials, and lighter ones no relativity.", "search": "The learned potential OrbMol-v2 searched each molecule's shapes, conformers and spins. It sought the path from random guesses with the bonds half made, and by drawing the free molecules together, and followed each saddle down on both sides. Isomers of one complex are taken to interconvert freely.", "structures": "The lowest few forms of each molecule and the lowest path's saddles were relaxed in ωB97X-D3(BJ), in def2-TZVP with def2-SVP on C and H. So were that path's intermediates, and the reactants' complex and the deepest one where the potential binds them by over 34 kJ/mol, in one whole spin. That functional also gave the harmonic vibrations (by finite differences), the dipoles, the Mayer bond orders and the Hirshfeld charges, whose free atoms are spherical, spin-restricted Hartree–Fock ones.", "energies": "Single points on those structures in def2-TZVPD, with no counterpoise correction. ωB97M-V is the main method, and each molecule has the spin that is lowest in it. Open shells are unrestricted, and so is a singlet saddle, pair's complex or molecule with a partly filled d shell, where ωB97X-D3(BJ) finds that lower. Those states were tested for stability only in that functional, from which the others start. The d⁰ molecules of Cr, Ru and Os were tested too, unless a doubt says otherwise, but are taken as open shells only where all four functionals prefer that by 8 kJ/mol or more, since exact exchange favours it. Other singlet molecules are restricted and untested. r²SCAN has no exact exchange, and usually puts barriers too low. Spin–orbit coupling is left out, but for the levels of free O, OH and halogen atoms, which are from separate first-order PBE0 runs in our DFT code.", "CCSD(T)": "On restricted Hartree–Fock orbitals with a frozen core, in def2-TZVPP, plus MP2's change on going to def2-QZVPP. It isn't extrapolated to a complete basis. Transition metals' outer s and p shells, and the d shells of Ga to Br and In to I, are correlated in these valence bases with no counterpoise correction, which overbinds their saddles and complexes (by up to 26 kJ/mol, or 39%, in a few tests in MP2).", "thermal_terms": "Ideal gases at 1 bar, of rigid rotors with unscaled harmonic vibrations, each in one conformer. The entropy of modes under about 100 cm⁻¹ is damped by Grimme's formula. All the methods share these terms.", "rates": "Transition-state theory from the free reactants over each saddle, with Eckart's tunnelling. That is in series with their meeting, as hard spheres 5 Å across, and with the products' parting, by detailed balance with such a meeting (or for a single product, with its falling apart at kT/h). They're forward rates, in the limit of high pressure, with any complex in a steady state. An error of 10 kJ/mol changes one eightfold at 300 °C. The shared entropies' error can be tenfold too, and isn't in the spread."}, "known_errors": ["Against measurements on small molecules, ωB97M-V missed three of our five marks. Its reaction enthalpies are off by 7 kJ/mol on average (8%) in 27 cases with no transition metal, which passed, and by 20 (24%) in 14 with one, which missed. Its 16 rates of abstraction are off threefold on average, which passed. Its 12 other rates are off twentyfold, and their changes between like cases by 106%, which missed. The worst are its only two of transition metals: Ti(NMe2)4 with NH3 is ten million times too slow, for no known reason, and Fe(CO)4 with H2, which changes spin, 20,000 times too fast. Its 20 activation energies are off by 7 kJ/mol (42%), which missed. In that order CCSD(T), which lacks that Ti case, is off by 6%, 16%, elevenfold, eightfold and 21%. Four more cases have no calculated rate. Nearly all the rates are of silanes and germanes, and none is of Mo, W, Ru, Rh or Ir, nor of an exchange between centres, a silylation, an addition to an oxo or a transfer of O.", "In 47 random cases with a rate, most of them small, a separate search from other random starts gave one over ten times higher in 1 (2%), by 300,000 times, and over ten times lower in 2.", "DFT refines only the potential's lowest saddle for a stage, unless that fails. "], "molecules": {"WOCl4": {"spin": "singlet", "reacting_bonds": ["W–Cl 2.28 Å, order 1.10"], "charges_e": ["W +0.69"], "dipole_D": 0.46, "symmetry_number": 4}, "Si2Cl6": {"spin": "singlet", "reacting_bonds": ["Si–Si 2.31 Å, order 0.90"], "charges_e": ["Si +0.24"], "dipole_D": 0.0, "symmetry_number": 6}, "WO(SiCl3)Cl3": {"spin": "singlet", "reacting_bonds": ["W–Si 2.57 Å, order 0.83"], "charges_e": ["W +0.58"], "dipole_D": 0.99, "symmetry_number": 1}, "SiCl4": {"spin": "singlet", "reacting_bonds": ["Si–Cl 2.02 Å, order 1.25"], "charges_e": ["Si +0.34"], "dipole_D": 0.01, "symmetry_number": 12}}, "reaction_enthalpy_at_298_K_kJ_mol": {"ωB97M-V": -30.4, "PW6B95-D3(BJ)": -20.4, "PBE0-D3(BJ)": -15.5, "r²SCAN-D4": -6.8, "CCSD(T)": -21.7, "range": "23.6 kJ/mol, 124% of their mean size", "signs": "agree"}, "of_which_zero_point_kJ_mol": 0.5, "reaction_entropy_at_298_K_J_mol_K": -1.3, "ωB97M-V_reaction_free_energy_at_1_bar_kJ_mol": {"100 °C": -30.2, "200 °C": -30.5, "300 °C": -30.9, "400 °C": -31.4}, "paths": [{"whole_spin": "singlet", "tries": 240, "path": "The lowest found. A lower one may exist.", "stages": [{"saddle_between": "the reactants' complex and the products' complex, by descents in DFT", "imaginary_mode_cm-1": "164i", "enthalpy_over_the_free_reactants_at_298_K_kJ_mol": {"ωB97M-V": 194.0, "PW6B95-D3(BJ)": 174.8, "PBE0-D3(BJ)": 188.6, "r²SCAN-D4": 198.2, "range": "23.4 kJ/mol, 12% of their mean size", "signs": "agree"}, "of_which_zero_point_kJ_mol": 2.3, "entropy_at_298_K_J_mol_K": -196.7, "parting": ["W–Cl 2.67 Å, order 0.37", "Si–Si 2.80 Å, order 0.44"], "forming": ["W–Si 3.23 Å, order 0.25", "Si–Cl 2.12 Å, order 0.93"], "other_bonds_between_the_two": ["W–Cl 2.73 Å, order 0.37"], "charge_on_the_first_reactants_atoms_e": 0.23, "structure_Å": "W 0.00 0.00 0.00; Cl 0.09 -0.08 -2.25; Cl -1.11 -0.01 1.96; Cl 1.59 -1.50 0.49; Cl -1.59 2.11 -0.43; O 1.01 1.30 0.26; Cl -3.67 3.50 -2.13; Si -3.27 1.54 -1.59; Cl -2.88 0.74 -3.41; Cl -5.06 1.10 -0.71; Si -2.98 -1.07 -0.61; Cl -4.02 -2.12 -2.04; Cl -1.28 -2.38 -0.36; Cl -4.00 -1.48 1.14"}]}], "rates": {"°C": [100, 200, 300, 400], "log10_rate_constant_cm3_per_molecule_and_s": {"ωB97M-V": [-43.9, -37.9, -34.0, -31.3], "PW6B95-D3(BJ)": [-41.2, -35.8, -32.3, -29.8], "PBE0-D3(BJ)": [-43.1, -37.3, -33.6, -30.9], "r²SCAN-D4": [-44.5, -38.4, -34.4, -31.6], "range": [3.3, 2.6, 2.1, 1.8]}, "ωB97M-V_log10_chance_per_collision": [-34.1, -28.2, -24.4, -21.7], "ωB97M-V_limited_at_300_°C_by": "a saddle", "ωB97M-V_tunnelling_factor_at_the_highest_saddle": [1.0, 1.0, 1.0, 1.0]}, "run_times": ["search over shapes, conformers and spins, with the learned potential OrbMol-v2, 4 runs (5 to 9 atoms): 10 to 24 s each on 4 vCPUs (AMD EPYC, Intel Xeon).", "ωB97X-D3(BJ) relaxations and vibrations, and single points in four functionals, in PySCF, 3 runs (5 to 8 atoms): 105 to 576 s each on 8 vCPUs (AMD EPYC).", "ωB97X-D3(BJ) relaxations and vibrations, and single points in four functionals, in PySCF (9 atoms): 957 s on 16 vCPUs (AMD EPYC).", "search for a reaction's path, with the learned potential OrbMol-v2, 2 runs (14 atoms): 584 to 706 s each on 16 vCPUs (AMD EPYC).", "ωB97X-D3(BJ) saddle search and vibrations, and single points in four functionals, in PySCF (14 atoms): 11,080 s on 32 vCPUs (Intel Xeon).", "CCSD(T) in a triple-zeta basis, and MP2 in that and a quadruple-zeta one, in PySCF, 2 runs (5 to 6 atoms): 164 to 892 s each on 8 vCPUs (AMD EPYC).", "CCSD(T) in a triple-zeta basis, and MP2 in that and a quadruple-zeta one, in PySCF (8 atoms): 1,452 s on 16 vCPUs (AMD EPYC).", "CCSD(T) in a triple-zeta basis, and MP2 in that and a quadruple-zeta one, in PySCF (9 atoms): 2,958 s on 32 vCPUs (AMD EPYC)."]}